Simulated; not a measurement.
{"formula": "TlIn4S5Br", "space_group": "P2_1/m", "property": "Bader charges", "method": {"name": "r²SCAN, with Bader's analysis of the density", "program": "our DFT code", "known_error": "In our tests on over 100 crystals, our DFT code's and VASP's mean charges of an element differed by 0.01 e in the median, and by about 0.3 e at most, in perchlorates, where our DFT code's match a calculation with all the electrons."}, "notes": ["Sites are numbered by element in the order of the structure's list, and are given only where an element's atoms differ by 0.05 e or more.", "A Bader charge is not an oxidation state: in a salt it's usually smaller, and in an alloy it also counts how the atoms share the space.", "Our own script averages the atoms' charges, and gives any maximum of the density on a bond between two like atoms of a non-metal or metalloid to those atoms.", "The values leave out spin–orbit coupling.", "The remaining notes are on the crystal's structure and ground state.", "Without spin–orbit coupling, the gap in r²SCAN of a halide of Tl or Pb is typically about 10% too narrow."], "structure": {"cell": {"a": 9.061, "b": 3.966, "c": 15.353, "beta": 93.86}, "sites": [["Tl", "2e", 0.1199, 0.25, 0.1656], ["In", "2e", 0.3687, 0.25, 0.9348], ["In", "2e", 0.4561, 0.25, 0.3589], ["In", "2e", 0.7344, 0.25, 0.2946], ["In", "2e", 0.8434, 0.25, 0.5525], ["S", "2e", 0.1898, 0.25, 0.7964], ["S", "2e", 0.3316, 0.25, 0.5011], ["S", "2e", 0.4663, 0.25, 0.0994], ["S", "2e", 0.7072, 0.25, 0.6973], ["S", "2e", 0.9658, 0.25, 0.4011], ["Br", "2e", 0.8341, 0.25, 0.0069]], "relaxed_in": "r²SCAN", "starting_structure": "a guess, made by putting other elements into another crystal's structure, and relaxing or resizing it with learned potentials"}, "values": {"mean_charges_e": {"Tl": 0.69, "In": 1.21, "S": -0.98, "Br": -0.62}, "charges_of_unlike_sites_e": {"In1": 1.44, "In2": 1.0, "In3": 0.97, "In4": 1.44}, "mean_basin_volumes_Å3": {"Tl": 29.6, "In": 18.4, "S": 28.1, "Br": 31.1}}, "ground_state": {"method": "r²SCAN", "program": "our DFT code", "energy_above_hull_meV_per_atom": 0, "magnetic_order": "none"}, "run_times": {"this_property": ["Our DFT code, r²SCAN single point with Bader charges (22 atoms, 72 k-points): 14 s on 16 vCPUs (Intel Xeon)."]}}